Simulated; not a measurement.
{"series": "Pairs of a vacancy of B with a defect on a site of As in zinc-blende BAs, at the charge 0", "what_changes": "the partner", "about": "These values are gathered from the members' own records, and the series may have further members that aren't given here. A pair of members is compared in the methods that have both. The methods disagree on it if two put it in opposite orders, each by more than any stated margin, and it's otherwise too close to tell if one is within that margin. Signs are counted likewise. A percentage is null where the mean size is within the margin. Agreement between methods doesn't show that they're right.", "quantities": [{"quantity": "the relaxation volume, in Å³", "methods_and_checks": ["Plane-wave PAW DFT, from supercells' stresses, with each method on its own lattice. Against measurements, and as a share of their mean size, HSE06 missed the volumes of 12 dopants in Si, Ge, GaAs and diamond by 20% on average, the pressure shifts of 16 levels in Si, Ge, GaAs and InP by 19%, and the traceless dipoles of 6 defects in Si and diamond by 26%, with every clear sign right. Most of those levels' shifts are largely the band's own. No other host was checked, and so no oxide or nitride."], "members": [{"member": "C on a site of As", "HSE06": -12.5, "DD-r²SCAN": -12.3, "r²SCAN": -12.4}, {"member": "Si on a site of As", "HSE06": -1.9, "DD-r²SCAN": -1.7, "r²SCAN": -1.9}, {"member": "a vacancy of As", "HSE06": -5.4, "DD-r²SCAN": -3.8, "r²SCAN": -4.0}], "agreement": {"margin": 0.7, "all methods": {"on_each_member's_sign": {"agree": 3, "disagree": 0}, "on_each_pair's_order": {"agree": 3, "disagree": 0}}, "DD-r²SCAN against HSE06": {"on_each_member's_sign": {"agree": 3, "disagree": 0}, "on_each_pair's_order": {"agree": 3, "disagree": 0}, "mean_difference": 0.667, "mean_absolute_difference_as_percent_of_the_mean_size": 10.1, "mean_absolute_difference_in_changes_between_members_as_percent_of_their_mean_size": 13.2}, "r²SCAN against HSE06": {"on_each_member's_sign": {"agree": 3, "disagree": 0}, "on_each_pair's_order": {"agree": 3, "disagree": 0}, "mean_difference": 0.5, "mean_absolute_difference_as_percent_of_the_mean_size": 7.6, "mean_absolute_difference_in_changes_between_members_as_percent_of_their_mean_size": 13.2}}}]}